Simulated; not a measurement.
{"material": "Pm-3m NdCd(100) on Fm-3m CdO(100)", "family": "metals on semiconductors and insulators", "design": {"substrate": "CdO", "film": "NdCd", "fit": 1}, "method": "One abrupt interface between two stoichiometric slabs in vacuum, at 0 K, with the film strained to the substrate. Indices are on the axes of each space group's standard setting. Each crystal was relaxed beforehand in r²SCAN+rVV10 in VASP. The learned potential PET-MAD ranked its faces and endings, and with D3 chose the arrangement, and but for magnetic metals and some other magnets set the film's thinning and inner displacements and each slab's far face, which DFT holds as they are. r²SCAN+rVV10 in our DFT code (PAW, 480 eV, dipole correction) relaxed up to 6 Å on each side of the interface, and the same atoms of each slab alone, for up to three pairs of endings. The values are those of the pair with the highest work of separation less the cost of its two cuts, which is the potential's less what the bare slabs gain in DFT. Band edges are those of the unstrained bulk crystals in HSE06, plus any spin–orbit shift from r²SCAN in VASP, lined up by the atoms' potentials in each slab's middle, and followed to the interface along any field there.", "check_against_measurements": {"summary": "The barriers were compared with published measurements on 249 pairs, whatever face was measured and with a pair's two barriers related by its measured gap, and were 0.45 eV off for electrons and 0.53 for holes (root mean square), with the largest misses on wide gaps. Their differences between two substrates under one metal beat predicting none, though for electrons only narrowly without the gaps of over 5 eV, but those between two metals on one substrate didn't: they were 0.44 eV off against 0.38, though 70% of those measured at 0.2 eV or more had the right sign. The works were compared with those of 62 pairs, mostly from liquid drops on ceramics or glass and then raised by 28% (the median by which the solid metals' calculated surface energies exceed their liquids' measured surface tensions), and were 0.76 J/m² too high on average, most of all on nitrides, SiC and diamond, and their differences were worse than predicting none (1.04 against 0.54 J/m²). The dipole is unchecked. Where two metals' barriers were calculated to differ by 0.65 eV or more, the measured difference was typically a third of that, so a ranking of metals is the calculation's, and may not hold in real contacts. The 25 electron barriers that were calculated at 0.6 eV or less, with 1.5 eV or more for holes, were 0.5 eV too low on average. About a fifth of the library was added after this comparison: most of its magnets, ordered alloys and semimetals, every crystal of over 24 atoms, and those with Pr, Nd or a noble gas. Eleven electron barriers with those metals, seven of them Cr's, were then 0.77 eV off, or 0.43 without Cr on BN, which was 2.2 eV too low. Three more were stopped unfinished.", "properties": {"electron barrier": {"bar": "missed, with an error in a change of substrate of 0.63 eV, against a bar of 0.40 and 1.31 for predicting no change", "least_change_taken_as_resolved": "0.65 eV"}, "hole barrier": {"bar": "missed, with an error in a change of substrate of 0.80 eV, against a bar of 0.40 and 1.71 for predicting no change", "least_change_taken_as_resolved": "0.8 eV"}}, "failed": {"a barrier's change between two metals on one substrate": "an error of 0.44 eV, against a bar of 0.40 and 0.38 for predicting no change", "work of separation": "an error in a change of 1.04 J/m², against a bar of 0.45 and 0.54 for predicting no change"}}, "known_limit": "Against measurements of liquid metals on crystals with a gap, this method's works of separation did worse than predicting no change. They are those of ideal, clean faces, and can be many times the measured ones, above all on diamond, SiC and nitrides. Our DFT code often warns that a k-mesh, which is shifted off Γ, lacks the crystal's symmetry. For 107 bulk crystals with that warning, the HSE06 gaps were within 0.1 eV of VASP's. Its effect on the slabs is untested.", "warnings": ["The 4f electrons of Nd are held in the core, as for a trivalent atom, by pslibrary's PAW files with an added f projector that was set by agreement with VASP.", "Nothing tests how far the two crystals would react in time, or whether this interface could be grown. Other faces, endings or oxygen contents can give very different values."], "caution": "Some of these results are doubtful; see the notes after them.", "substrate": {"formula": "CdO", "space_group": "Fm-3m", "lattice_lengths_A": [4.706, 4.706, 4.706], "face": "(100)", "cells_in_the_ending": 1, "outer_planes_before_relaxing": "CdO, CdO at 2.4 Å", "on_the_relaxed_bare_face": "each element's outermost atom lies at a depth of 0.0 Å for O and 0.0 Å for Cd", "hse06_gap_eV": 0.88, "r2scan_rvv10_gap_without_spin_orbit_coupling_eV": 0.06, "spin_orbit_coupling_included": true, "bare_ionisation_energy_eV": 5.72, "bare_electron_affinity_eV": 4.84}, "film": {"formula": "NdCd", "space_group": "Pm-3m", "lattice_lengths_A": [3.823, 3.823, 3.823], "face": "(100)", "cells_in_the_ending": 1, "outer_planes_before_relaxing": "Nd, Cd at 1.9 Å", "on_the_relaxed_bare_face": "each element's outermost atom lies at a depth of 0.0 Å for Nd and 1.9 Å for Cd", "note": "The lattice lengths are the unstrained crystal's, and the bare levels the strained film's.", "bare_work_function_eV": 2.98}, "fit": "4 cells of NdCd(100) on 5 of CdO(100), with [001] along [01-3], in 55.4 Å² and 132 atoms; the film is strained by −2.7% and −2.7% in the plane and +5.3% along its normal", "values": {"electron_barrier_eV": -1.46, "hole_barrier_eV": 2.34, "work_of_separation_J_per_m2": 2.3, "shortest_distance_across_A": 2.26, "interface_dipole_eV": -0.4}, "standard_errors": {"electron_barrier_eV": 1.46, "hole_barrier_eV": 1.46, "interface_dipole_eV": 1.46}, "definitions": {"electron_barrier_eV": "The substrate's conduction edge less the Fermi level.", "hole_barrier_eV": "The Fermi level less the substrate's valence edge.", "work_of_separation_J_per_m2": "The energy to part the interface into two relaxed slabs, with the film still strained.", "shortest_distance_across_A": "The shortest distance between an atom of the substrate and one of the film.", "interface_dipole_eV": "How far joining raises the film's levels against the substrate's, from where a common vacuum level puts them.", "standard_errors": "Rough allowances for tied endings, a field in a slab, charge in r²SCAN's bands or a semimetal's gap on the k-mesh. They aren't statistical, and leave out the method's own error."}, "search": ["the learned potential PET-MAD, with D3's dispersion, relaxed 32 placings of 2 pairs of endings, and has a work of separation of 2.31 J/m² for this one", "CdO ends, before relaxing and in one cell of its face, in CdO, CdO at 2.4 Å", "NdCd ends, before relaxing and in one cell of its face, in Nd, Cd at 1.9 Å", "the potential has no spin, and was given La in place of Nd"], "other_endings": ["in the same DFT with NdCd ending in Cd, Nd at 1.9 Å, which ranks 0.99 J/m² behind: electron barrier −0.85 eV, hole barrier 1.73 eV, dipole −0.07 eV and work of separation 1.33 J/m², with a bare work function of 3.92 eV for NdCd and Nd–O nearest across (its joined cell's furthest atom, of Nd, moved 1.57 Å; less sure, for charge in r²SCAN's own bands, a negative barrier and a rearranged joined cell)"], "bonding": "shortest distance across 2.26 Å (Nd–O, the film's atom first); contacts within 1.17 times their covalent radii and 0.7 Å of both atoms' shortest: Nd–O 7.2 per nm² at 2.26 Å", "structure": {"cell_A": [[3.327, 6.655, 0.0], [-6.655, 3.327, 0.0], [0.0, 0.0, 51.84]], "symbols": "Cd O Cd O Cd O Cd O Cd O Cd O Cd O Cd O Cd O Cd O Cd O Cd O Cd O Cd O Cd O Cd O Cd O Cd O Cd O Cd O Cd O Cd O Cd O Cd O Cd O Cd O Cd O Cd O Cd O Cd O Cd O Cd O Cd O Cd O Cd O Cd O Cd O Cd O Cd O Cd O Cd O Cd O Cd O Cd O Cd O Cd O Cd O Cd O Cd O Cd O Cd Nd Cd Nd Cd Nd Cd Nd Cd Nd Cd Nd Cd Nd Cd Nd Cd Nd Cd Nd Cd Nd Cd Nd Cd Nd Cd Nd Cd Nd Cd Nd", "substrate_atoms": 100, "positions_from_the_learned_potential_A": [[-1.66, 4.99, 6.79], [-3.33, 3.33, 6.78], [-3.33, 3.33, 9.11], [-1.67, 4.99, 9.13], [-1.66, 4.99, 11.45], [-3.33, 3.33, 11.45], [-3.33, 3.33, 13.81], [-1.66, 4.99, 13.81], [-1.66, 4.99, 16.16], [-3.33, 3.33, 16.16], [-3.33, 3.33, 18.51], [-1.66, 4.99, 18.51], [-1.66, 4.99, 20.87], [-3.33, 3.33, 20.87], [-3.33, 3.33, 23.22], [-1.66, 4.99, 23.22], [-1.7, 4.99, 25.52], [-3.37, 3.34, 25.6], [-3.37, 3.25, 27.82], [-1.8, 4.88, 28.08], [-1.66, 8.32, 6.79], [-3.33, 6.65, 6.78], [-3.33, 6.65, 9.11], [-1.67, 8.32, 9.13], [-1.66, 8.32, 11.45], [-3.33, 6.65, 11.45], [-3.33, 6.65, 13.81], [-1.66, 8.32, 13.81], [-1.66, 8.32, 16.16], [-3.33, 6.65, 16.16], [-3.33, 6.65, 18.51], [-1.66, 8.32, 18.51], [-1.66, 8.32, 20.87], [-3.33, 6.65, 20.87], [-3.33, 6.65, 23.22], [-1.66, 8.32, 23.22], [-1.67, 8.28, 25.51], [-3.33, 6.65, 25.77], [-3.33, 6.65, 28.08], [-1.58, 8.24, 28.11], [-4.99, 4.99, 6.79], [-3.33, 9.98, 6.78], [3.32, 6.65, 9.11], [-5.0, 4.99, 9.13], [-4.99, 4.99, 11.45], [0.0, 0.0, 11.45], [0.0, 0.0, 13.81], [-4.99, 4.99, 13.81], [-4.99, 4.99, 16.16], [0.0, 0.0, 16.16], [0.0, 0.0, 18.51], [-4.99, 4.99, 18.51], [-4.99, 4.99, 20.87], [0.0, 0.0, 20.87], [0.0, 0.0, 23.22], [-4.99, 4.99, 23.22], [-4.98, 5.03, 25.51], [-6.61, 3.31, 25.6], [-6.61, 3.4, 27.82], [-5.08, 5.07, 28.11], [1.66, 4.99, 6.79], [-0.0, 3.33, 6.78], [-0.0, 3.33, 9.11], [1.66, 4.99, 9.13], [1.66, 4.99, 11.45], [-0.0, 3.33, 11.45], [-0.0, 3.33, 13.81], [1.66, 4.99, 13.81], [1.66, 4.99, 16.16], [-0.0, 3.33, 16.16], [-0.0, 3.33, 18.51], [1.66, 4.99, 18.51], [1.66, 4.99, 20.87], [-0.0, 3.33, 20.87], [-0.0, 3.33, 23.22], [1.66, 4.99, 23.22], [1.7, 4.99, 25.52], [0.02, 3.37, 25.62], [-0.06, 3.38, 27.84], [1.81, 5.09, 28.07], [-1.66, 1.66, 6.79], [-0.0, 6.65, 6.78], [-0.0, 6.65, 9.11], [-1.67, 1.66, 9.13], [-1.66, 1.66, 11.45], [-0.0, 6.65, 11.45], [-0.0, 6.65, 13.81], [-1.66, 1.66, 13.81], [-1.66, 1.66, 16.16], [-0.0, 6.65, 16.16], [-0.0, 6.65, 18.51], [-1.66, 1.66, 18.51], [-1.66, 1.66, 20.87], [-0.0, 6.65, 20.87], [-0.0, 6.65, 23.22], [-1.66, 1.66, 23.22], [-1.66, 1.66, 25.52], [-0.02, 6.61, 25.62], [0.06, 6.6, 27.84], [-1.66, 1.66, 27.86], [-4.98, 3.33, 45.06], [2.5, 5.82, 43.06], [-4.98, 3.33, 40.96], [2.5, 5.83, 38.85], [-4.98, 3.33, 36.83], [2.53, 5.85, 34.72], [-4.99, 3.32, 32.82], [1.88, 5.49, 30.36], [-3.32, 6.65, 45.06], [0.84, 2.49, 43.06], [-3.32, 6.66, 40.96], [0.84, 2.5, 38.85], [-3.32, 6.66, 36.83], [0.81, 2.53, 34.72], [-3.32, 6.66, 32.54], [-5.52, 5.21, 30.38], [-1.65, 1.66, 45.06], [-0.82, 7.48, 43.06], [-1.65, 1.67, 40.96], [-0.83, 7.49, 38.85], [-1.66, 1.67, 36.83], [-0.8, 7.46, 34.73], [-1.66, 1.66, 32.44], [-1.13, 8.09, 30.38], [0.01, 4.99, 45.06], [-2.49, 4.16, 43.06], [0.01, 5.0, 40.96], [-2.49, 4.16, 38.85], [0.01, 5.0, 36.83], [-2.53, 4.14, 34.71], [-0.0, 5.01, 32.82], [-1.87, 4.48, 30.36]], "relaxed_positions_A": [[-1.66, 4.99, 6.79], [-3.33, 3.33, 6.78], [-3.33, 3.33, 9.11], [-1.67, 4.99, 9.13], [-1.66, 4.99, 11.45], [-3.33, 3.33, 11.45], [-3.33, 3.33, 13.81], [-1.66, 4.99, 13.81], [-1.66, 4.99, 16.16], [-3.33, 3.33, 16.16], [-3.33, 3.33, 18.51], [-1.66, 4.99, 18.51], [-1.66, 4.99, 20.87], [-3.33, 3.33, 20.87], [-3.33, 3.33, 23.22], [-1.66, 4.99, 23.22], [-1.69, 4.98, 25.54], [-3.39, 3.35, 25.6], [-3.41, 3.2, 27.82], [-1.9, 4.86, 28.17], [-1.66, 8.32, 6.79], [-3.33, 6.65, 6.78], [-3.33, 6.65, 9.11], [-1.67, 8.32, 9.13], [-1.66, 8.32, 11.45], [-3.33, 6.65, 11.45], [-3.33, 6.65, 13.81], [-1.66, 8.32, 13.81], [-1.66, 8.32, 16.16], [-3.33, 6.65, 16.16], [-3.33, 6.65, 18.51], [-1.66, 8.32, 18.51], [-1.66, 8.32, 20.87], [-3.33, 6.65, 20.87], [-3.33, 6.65, 23.22], [-1.66, 8.32, 23.22], [-1.67, 8.28, 25.5], [-3.33, 6.65, 25.79], [-3.33, 6.65, 28.08], [-1.62, 8.32, 28.45], [-4.99, 4.99, 6.79], [-3.33, 9.98, 6.78], [3.32, 6.65, 9.11], [-5.0, 4.99, 9.13], [-4.99, 4.99, 11.45], [0.0, 0.0, 11.45], [0.0, 0.0, 13.81], [-4.99, 4.99, 13.81], [-4.99, 4.99, 16.16], [0.0, 0.0, 16.16], [0.0, 0.0, 18.51], [-4.99, 4.99, 18.51], [-4.99, 4.99, 20.87], [0.0, 0.0, 20.87], [0.0, 0.0, 23.22], [-4.99, 4.99, 23.22], [-4.98, 5.03, 25.5], [-6.59, 3.31, 25.6], [-6.57, 3.46, 27.82], [-5.03, 4.99, 28.45], [1.66, 4.99, 6.79], [-0.0, 3.33, 6.78], [-0.0, 3.33, 9.11], [1.66, 4.99, 9.13], [1.66, 4.99, 11.45], [0.0, 3.33, 11.45], [0.0, 3.33, 13.81], [1.66, 4.99, 13.81], [1.66, 4.99, 16.16], [0.0, 3.33, 16.16], [0.0, 3.33, 18.51], [1.66, 4.99, 18.51], [1.66, 4.99, 20.87], [0.0, 3.33, 20.87], [0.0, 3.33, 23.22], [1.66, 4.99, 23.22], [1.69, 5.0, 25.54], [0.04, 3.37, 25.69], [-0.06, 3.38, 27.92], [1.9, 5.12, 28.17], [-1.66, 1.66, 6.79], [-0.0, 6.65, 6.78], [-0.0, 6.65, 9.11], [-1.67, 1.66, 9.13], [-1.66, 1.66, 11.45], [0.0, 6.65, 11.45], [0.0, 6.65, 13.81], [-1.66, 1.66, 13.81], [-1.66, 1.66, 16.16], [0.0, 6.65, 16.16], [0.0, 6.65, 18.51], [-1.66, 1.66, 18.51], [-1.66, 1.66, 20.87], [0.0, 6.65, 20.87], [0.0, 6.65, 23.22], [-1.66, 1.66, 23.22], [-1.66, 1.66, 25.52], [-0.04, 6.62, 25.69], [0.06, 6.6, 27.92], [-1.66, 1.66, 27.83], [-4.99, 3.32, 44.79], [2.5, 5.82, 42.79], [-4.99, 3.33, 40.69], [2.49, 5.83, 38.58], [-4.99, 3.33, 36.57], [2.55, 5.85, 34.53], [-4.99, 3.33, 32.76], [1.94, 5.53, 30.39], [-3.33, 6.65, 44.79], [0.83, 2.49, 42.79], [-3.32, 6.66, 40.69], [0.83, 2.5, 38.58], [-3.33, 6.66, 36.57], [0.82, 2.58, 34.59], [-3.32, 6.66, 32.52], [-5.65, 5.38, 30.59], [-1.66, 1.66, 44.79], [-0.83, 7.48, 42.79], [-1.66, 1.67, 40.69], [-0.83, 7.49, 38.58], [-1.67, 1.67, 36.57], [-0.82, 7.42, 34.6], [-1.67, 1.66, 32.48], [-1.0, 7.93, 30.59], [0.0, 4.99, 44.79], [-2.5, 4.16, 42.79], [0.0, 5.0, 40.69], [-2.5, 4.16, 38.58], [-0.0, 5.0, 36.57], [-2.55, 4.14, 34.53], [-0.0, 5.0, 32.76], [-1.94, 4.45, 30.39]], "largest_force_eV_per_A": 0.067}, "notes_on_the_results": {"warnings": ["r²SCAN all but closes CdO's gap, so its edges are less sure.", "The Fermi level has reached r²SCAN's own conduction band, whose carriers hold it back, so the barriers are less sure. The edges are read just behind the relaxed atoms.", "A negative barrier's size isn't reliable, since the edges were corrected after the charge had settled, and the k-mesh misses the band's extremum. It means that there is little or no barrier, and that the other is about the gap."]}, "run_times": ["structure search with the learned potential PET-MAD and D3 (132 atoms): 234 s on 16 vCPUs (AMD EPYC).", "r²SCAN+rVV10 potentials and edges of a bulk crystal in our DFT code (2 atoms): 6 s on 16 vCPUs (AMD EPYC).", "HSE06 band edges of a bulk crystal in our DFT code (2 atoms): 5 s on 16 vCPUs (AMD EPYC).", "r²SCAN+rVV10 relaxation of a slab in our DFT code, 4 runs (32 to 132 atoms): 59 to 420 s each on 16 vCPUs (AMD EPYC, Intel Xeon).", "r²SCAN+rVV10 single point of a slab in our DFT code, 5 runs (32 to 132 atoms): 35 to 326 s each on 16 vCPUs (AMD EPYC).", "r²SCAN+rVV10 relaxation of a slab in our DFT code (132 atoms): 774 s on 16 vCPUs (AMD EPYC)."]}